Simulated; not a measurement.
{"series": "The (110) films of CuAl2 (θ phase) with both faces ending in Al that, as cut, lies 1.35 Å above the next layer, of Al, with Cl on the upper face", "what_changes": "the thickness", "about": "These values are gathered from the members' own records, and the series may have further members that aren't given here. A pair of members is compared in the methods that have both. The methods disagree on it if two put it in opposite orders, each by more than any stated margin, and it's otherwise too close to tell if one is within that margin. Signs are counted likewise. A percentage is null where the mean size is within the margin. Agreement between methods doesn't show that they're right.", "quantities": [{"quantity": "the ballistic conductance per area along [001], in 1/(fΩ m²)", "methods_and_checks": ["Plane-wave DFT in VASP, for perfect, free-standing cuts through the crystal, relaxed in r²SCAN, and scaled to each other method's lattice. The cover has one atom in each repeat of the bare film, or 4.9 per nm². It's perfectly ordered, so it changes the bands but scatters nothing. Its atoms lie 4.8 Å apart, in rows that are 4.2 Å apart and run at 0° to [001] and 61° to [1-1-1]. Sizes are nominal. The ballistic conductance counts the open channels at 300 K, and isn't a resistivity. It hasn't been checked against measurements."], "members": [{"member": "0.57 nm, of Al6Cu2Cl", "r²SCAN": 0.617, "PBEsol": 0.644, "RPBE": 0.639}, {"member": "0.99 nm, of Al10Cu4Cl", "r²SCAN": 0.561, "PBEsol": 0.568, "RPBE": 0.533}], "agreement": {"margin": 0.03, "all methods": {"on_each_member's_sign": {"agree": 2, "disagree": 0}, "on_each_pair's_order": {"agree": 1, "disagree": 0}}, "PBEsol against r²SCAN": {"on_each_member's_sign": {"agree": 2, "disagree": 0}, "on_each_pair's_order": {"agree": 1, "disagree": 0}, "mean_difference": 0.017, "mean_absolute_difference_as_percent_of_the_mean_size": 2.9, "mean_absolute_difference_in_changes_between_members_as_percent_of_their_mean_size": 35.7}, "RPBE against r²SCAN": {"on_each_member's_sign": {"agree": 2, "disagree": 0}, "on_each_pair's_order": {"agree": 1, "disagree": 0}, "mean_difference": -0.003, "mean_absolute_difference_as_percent_of_the_mean_size": 4.2, "mean_absolute_difference_in_changes_between_members_as_percent_of_their_mean_size": 89.3}}}, {"quantity": "the ballistic conductance per area along [1-1-1], in 1/(fΩ m²)", "methods_and_checks": ["Plane-wave DFT in VASP, for perfect, free-standing cuts through the crystal, relaxed in r²SCAN, and scaled to each other method's lattice. The cover has one atom in each repeat of the bare film, or 4.9 per nm². It's perfectly ordered, so it changes the bands but scatters nothing. Its atoms lie 4.8 Å apart, in rows that are 4.2 Å apart and run at 0° to [001] and 61° to [1-1-1]. Sizes are nominal. The ballistic conductance counts the open channels at 300 K, and isn't a resistivity. It hasn't been checked against measurements."], "members": [{"member": "0.57 nm, of Al6Cu2Cl", "r²SCAN": 0.802, "PBEsol": 0.83, "RPBE": 0.812}, {"member": "0.99 nm, of Al10Cu4Cl", "r²SCAN": 0.546, "PBEsol": 0.561, "RPBE": 0.554}], "agreement": {"margin": 0.03, "all methods": {"on_each_member's_sign": {"agree": 2, "disagree": 0}, "on_each_pair's_order": {"agree": 1, "disagree": 0}}, "PBEsol against r²SCAN": {"on_each_member's_sign": {"agree": 2, "disagree": 0}, "on_each_pair's_order": {"agree": 1, "disagree": 0}, "mean_difference": 0.0215, "mean_absolute_difference_as_percent_of_the_mean_size": 3.2, "mean_absolute_difference_in_changes_between_members_as_percent_of_their_mean_size": 5.1}, "RPBE against r²SCAN": {"on_each_member's_sign": {"agree": 2, "disagree": 0}, "on_each_pair's_order": {"agree": 1, "disagree": 0}, "mean_difference": 0.009, "mean_absolute_difference_as_percent_of_the_mean_size": 1.3, "mean_absolute_difference_in_changes_between_members_as_percent_of_their_mean_size": 0.8}}}, {"quantity": "the adsorption energy over half a molecule, in eV", "methods_and_checks": ["Plane-wave DFT in VASP, for perfect, free-standing cuts through the crystal, relaxed in r²SCAN, and scaled to each other method's lattice. The cover has one atom in each repeat of the bare film, or 4.9 per nm². It's perfectly ordered, so it changes the bands but scatters nothing. Its atoms lie 4.8 Å apart, in rows that are 4.2 Å apart and run at 0° to [001] and 61° to [1-1-1]. Sizes are nominal. The ballistic conductance counts the open channels at 300 K, and isn't a resistivity. It hasn't been checked against measurements."], "members": [{"member": "0.57 nm, of Al6Cu2Cl", "r²SCAN": -2.59, "PBEsol": -2.45, "RPBE": -2.21}, {"member": "0.99 nm, of Al10Cu4Cl", "r²SCAN": -2.59, "PBEsol": -2.44, "RPBE": -2.23}], "agreement": {"margin": 0.03, "all methods": {"on_each_member's_sign": {"agree": 2, "disagree": 0}, "on_each_pair's_order": {"agree": 0, "disagree": 0, "too_close_to_tell": 1}}, "PBEsol against r²SCAN": {"on_each_member's_sign": {"agree": 2, "disagree": 0}, "on_each_pair's_order": {"agree": 0, "disagree": 0, "too_close_to_tell": 1}, "mean_difference": 0.145, "mean_absolute_difference_as_percent_of_the_mean_size": 5.6, "mean_absolute_difference_in_changes_between_members_as_percent_of_their_mean_size": null}, "RPBE against r²SCAN": {"on_each_member's_sign": {"agree": 2, "disagree": 0}, "on_each_pair's_order": {"agree": 0, "disagree": 0, "too_close_to_tell": 1}, "mean_difference": 0.37, "mean_absolute_difference_as_percent_of_the_mean_size": 14.3, "mean_absolute_difference_in_changes_between_members_as_percent_of_their_mean_size": null}}}]}